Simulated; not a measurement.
{"property": "how strain changes a point defect's energies", "host": "zinc-blende ZnS", "formula": "ZnS", "defect": "Ag on a site of Zn paired with Al on a site of Zn", "symbol": "Ag_Zn–Al_Zn", "method": "Plane-wave PAW DFT, in a supercell of 256 sites with one k-point away from Γ, Gaussian smearing of 0.01 eV and no symmetry, at 0 K and without vibrations, dispersion or spin–orbit coupling. Each charge starts from its own lowest site, structure and spin, which a search of many sites, rebonded shapes and random moves had found in r²SCAN and HSE06, without strain and with an older build. HSE06 relaxed the atoms to 0.005 eV/Å without strain, and to 0.01 at each strain of the series. DD-r²SCAN and r²SCAN each moved the atoms again, without strain. Each method has its own lattice and elastic constants, and its cutoff's middle is 390 eV in HSE06, 450 eV in DD-r²SCAN and 450 eV in r²SCAN. DD-r²SCAN is a dielectric-dependent global hybrid on r²SCAN, whose 18.4% of exact exchange is the inverse of r²SCAN's optical permittivity. G₀W₀ gives only the slope of the host's gap, on r²SCAN's orbitals and lattice and among 6×6×6 k-points. Each relaxed cell was searched for lower electronic states, with an open shell's net spin held. A strained one starts from the unstrained structure and magnetic order, so another form may come lower under strain. Dipoles come from the stress less the perfect supercell's, averaged over the defect's own symmetry. Charged formation energies have Kumagai and Oba's correction, with r²SCAN's static permittivity and its slope in the strain. Their dipoles take the band edge's own slope, in place of the program's estimated offset.", "known_error": "Against measurements, and as a share of their mean size, HSE06 missed the volumes of 12 dopants in Si, Ge, GaAs and diamond by 20% on average, the pressure shifts of 16 levels in Si, Ge, GaAs and InP by 19%, and the traceless dipoles of 6 defects in Si and diamond by 26%, with every clear sign right. Most of those levels' shifts are largely the band's own. No other host was checked, and so no oxide or nitride.", "definitions": "Strain and stress are positive in tension. The conventional cell's a lies along x and its b in the plane of x and y, and tensors are listed as xx, yy, zz, yz, xz and xy. The elastic dipole is minus the formation energy's slope in the strain, with the atoms' chemical potentials fixed. The relaxation volume is that energy's slope in the pressure, where 1 Å³ is 6.24 meV/GPa. It's the crystal's change of volume at a fixed number of sites. An atom's listed neighbours are only its nearest, and may leave out bonds that are over about a tenth longer. A charged defect's values depend on where its electrons go, and have the Fermi level tied to the valence band's top unless they name the conduction band. Where a strain splits either edge, dipoles and slopes take its mean, while the series takes the highest valence state and the lowest conduction one. Under biaxial strain the crystal is a film on the named plane with a free face, and under uniaxial stress a bar along the named direction with free sides, both by linear elasticity. Slopes are for the printed orientation under each equivalent plane or direction. The series takes at each sign the one that lowers the energy most, as if the defect could turn. Each charge is oriented and turned by itself, so the difference of two charges' printed slopes needn't be a level's.", "notes": [], "host_crystal": {"space_group": "F-43m", "a_b_c_Å": {"HSE06": [5.425, 5.425, 5.425], "DD-r²SCAN": [5.393, 5.393, 5.393], "r²SCAN": [5.39, 5.39, 5.39]}, "volume_per_atom_Å3": {"HSE06": 19.96, "DD-r²SCAN": 19.61, "r²SCAN": 19.58}, "bulk_modulus_GPa": {"HSE06": 75, "DD-r²SCAN": 80, "r²SCAN": 79}, "elastic_constants_in_HSE06_GPa": {"C11": 103, "C12": 61, "C44": 48}, "band_gap_eV": {"HSE06": 3.28, "DD-r²SCAN": 3.93, "r²SCAN": 2.71}, "gap_under_pressure_meV_per_GPa": {"HSE06": 63.2, "DD-r²SCAN": 61.6, "r²SCAN": 58.5, "G₀W₀": 63.8}, "dipole_to_add_per_unit_charge_for_the_conduction_band_in_HSE06_eV": [4.7, 4.7, 4.7, 0.0, 0.0, 0.0]}, "states": [{"charge": 1, "net_spin_μB": 1, "structure_in_HSE06": {"point_group_within_0.04_Å": "m", "in_words": "One Ag has 4 S at 2.44 to 2.58 Å, and lies on a site of Zn, which in the perfect crystal has 4 neighbours at a mean 2.35 Å. One Al has 4 S at 2.24 to 2.29 Å, and lies on a site of Zn, which in the perfect crystal has 4 neighbours at a mean 2.35 Å. The largest moments, in μB, are 0.25 on S, 0.24 on Ag, 0.12 on S and 0.11 on S.", "nearest_atoms_Å": ["Ag 1.38 0.07 -1.38", "Al -1.38 -0.07 1.38", "S -0.11 -1.41 0.11", "S -2.70 -1.37 2.70", "S -2.67 1.26 0.04", "S -0.04 1.26 2.67", "S -0.08 1.33 -2.88", "S 2.87 1.33 0.08", "S 2.78 -1.40 -2.79"]}, "Bader_charges_and_volumes_in_HSE06": "Ag +0.49 e and 20.7 Å³; Al +2.34 e and 5.3 Å³; the perfect host's S -0.98 e and 26.7 Å³; the perfect host's Zn +0.98 e and 13.2 Å³", "elastic_dipole_eV": {"HSE06": [4.9, 1.8, 4.9, -1.2, 0.6, 1.2], "DD-r²SCAN": [5.4, 2.2, 5.4, -1.3, 0.7, 1.3], "r²SCAN": [5.4, 2.4, 5.4, -0.9, 0.5, 0.9]}, "relaxation_volume_Å3": {"HSE06": 8.3, "DD-r²SCAN": 8.7, "r²SCAN": 9.0}, "relaxation_volume_with_the_Fermi_level_at_the_conduction_band_Å3": {"HSE06": 18.4, "DD-r²SCAN": 18.6, "r²SCAN": 18.4}, "slopes_of_the_formation_energy": {"meV_per_%_of_biaxial_strain": {"(0 0 1), (1 0 0)": {"HSE06": -9, "DD-r²SCAN": -11, "r²SCAN": -14}, "(0 1 0)": {"HSE06": -77, "DD-r²SCAN": -82, "r²SCAN": -80}}, "meV_per_%_of_strain_under_uniaxial_stress": {"[1 1 0], [0 1 -1]": {"HSE06": -17, "DD-r²SCAN": -18, "r²SCAN": -16}, "[1 -1 0], [0 1 1]": {"HSE06": 7, "DD-r²SCAN": 7, "r²SCAN": 2}, "[1 0 -1]": {"HSE06": -33, "DD-r²SCAN": -35, "r²SCAN": -37}, "[1 0 1]": {"HSE06": -45, "DD-r²SCAN": -49, "r²SCAN": -46}}}}, {"charge": 0, "net_spin_μB": 0, "structure_in_HSE06": {"point_group_within_0.04_Å": "m", "in_words": "One Ag has 4 S at 2.49 to 2.54 Å, and lies on a site of Zn, which in the perfect crystal has 4 neighbours at a mean 2.35 Å. One Al has 4 S at 2.23 to 2.29 Å, and lies on a site of Zn, which in the perfect crystal has 4 neighbours at a mean 2.35 Å.", "nearest_atoms_Å": ["Ag 1.36 0.02 -1.36", "Al -1.36 -0.02 1.36", "S -0.13 -1.40 0.13", "S -2.66 1.32 0.04", "S -2.70 -1.30 2.70", "S -0.04 1.32 2.66", "S 2.81 1.45 0.08", "S 2.80 -1.43 -2.80", "S -0.08 1.45 -2.81"]}, "Bader_charges_and_volumes_in_HSE06": "Ag +0.38 e and 21.4 Å³; Al +2.33 e and 5.3 Å³", "elastic_dipole_eV": {"HSE06": [3.5, 3.2, 3.5, 0.1, -0.1, -0.1], "DD-r²SCAN": [3.9, 3.6, 3.9, 0.1, -0.1, -0.1], "r²SCAN": [3.9, 3.7, 3.9, 0.1, -0.1, -0.1]}, "relaxation_volume_Å3": {"HSE06": 7.2, "DD-r²SCAN": 7.6, "r²SCAN": 7.9}, "slopes_of_the_formation_energy": {"meV_per_%_of_biaxial_strain": {"(0 0 1), (1 0 0)": {"HSE06": -26, "DD-r²SCAN": -28, "r²SCAN": -29}, "(0 1 0)": {"HSE06": -32, "DD-r²SCAN": -34, "r²SCAN": -35}}, "meV_per_%_of_strain_under_uniaxial_stress": {"[1 1 0], [0 1 -1]": {"HSE06": -12, "DD-r²SCAN": -13, "r²SCAN": -14}, "[1 -1 0], [0 1 1]": {"HSE06": -14, "DD-r²SCAN": -15, "r²SCAN": -16}, "[1 0 -1]": {"HSE06": -17, "DD-r²SCAN": -19, "r²SCAN": -19}, "[1 0 1]": {"HSE06": -15, "DD-r²SCAN": -17, "r²SCAN": -17}}}}], "levels": [{"transition": "(+1/0)", "above_the_valence_band_eV": {"HSE06": 0.24, "DD-r²SCAN": 0.44, "r²SCAN": 0.05}, "growth_of_its_distance_from_the_valence_band_meV_per_GPa": {"HSE06": -7, "DD-r²SCAN": -7, "r²SCAN": -7}, "growth_of_its_distance_from_the_conduction_band_meV_per_GPa": {"HSE06": 70, "DD-r²SCAN": 69, "r²SCAN": 66}}], "agreement_of_the_methods": "Each of the defect's volumes and slopes has 3 methods. Of the 16 that aren't close to zero, they agree on every sign, and their range is a median 9% of the largest size. They agree on the order of the charges' volumes.", "series_in_HSE06": {"hydrostatic_pressure": {"volume_change_%": [-1.5, 0.0, 1.5], "pressure_GPa": [1.16, 0.0, -1.09], "band_gap_eV": [3.355, 3.284, 3.213], "charge_+1": {"change_in_formation_energy_meV": [59, 0, -57], "the_same_at_the_conduction_band_meV": [130, 0, -128], "mean_distance_from_Ag_to_its_4_nearest_S_Å": [2.47, 2.483, 2.496], "mean_distance_from_Al_to_its_4_nearest_S_Å": [2.263, 2.272, 2.28]}, "charge_0": {"change_in_formation_energy_meV": [51, 0, -50], "mean_distance_from_Ag_to_its_4_nearest_S_Å": [2.494, 2.508, 2.523], "mean_distance_from_Al_to_its_4_nearest_S_Å": [2.265, 2.273, 2.282]}, "(+1/0)_above_the_valence_band_eV": [0.235, 0.243, 0.251]}, "biaxial_strain_on_(0 0 1)_unless_another_is_named": {"strain_%": [-2.0, -1.0, 0.0, 1.0, 2.0], "stress_GPa": [-1.97, -0.95, 0.0, 0.9, 1.75], "volume_change_per_unit_strain": 0.82, "band_gap_eV": [3.3, 3.295, 3.284, 3.194, 3.108], "rise_of_the_valence_top_beyond_its_mean_slope_meV": [58, 27, 0, 50, 95], "what_spin–orbit_coupling_would_add_to_that_rise_meV": [-1, -1, 0, -14, -19], "charge_+1": {"plane": ["(0 0 1)", "(0 0 1)", null, "(0 1 0)", "(0 1 0)"], "change_in_formation_energy_meV": [59, 32, 0, -28, -62], "the_same_at_the_conduction_band_meV": [75, 43, 0, -118, -238], "mean_distance_from_Ag_to_its_4_nearest_S_Å": [2.469, 2.476, 2.483, 2.489, 2.495], "mean_distance_from_Al_to_its_4_nearest_S_Å": [2.262, 2.267, 2.272, 2.275, 2.279]}, "charge_0": {"plane": ["(0 0 1)", "(0 0 1)", null, "(0 1 0)", "(0 1 0)"], "change_in_formation_energy_meV": [45, 24, 0, -33, -69], "mean_distance_from_Ag_to_its_4_nearest_S_Å": [2.495, 2.501, 2.508, 2.517, 2.526], "mean_distance_from_Al_to_its_4_nearest_S_Å": [2.264, 2.269, 2.273, 2.278, 2.282]}, "(+1/0)_above_the_valence_band_eV": [0.23, 0.236, 0.243, 0.238, 0.236]}, "uniaxial_stress_along_[1 1 0]_unless_another_is_named": {"strain_%": [-1.0, 0.0, 1.0], "stress_GPa": [-0.96, 0.0, 0.93], "volume_change_per_unit_strain": 0.42, "band_gap_eV": [3.26, 3.284, 3.237], "rise_of_the_valence_top_beyond_its_mean_slope_meV": [42, 0, 25], "what_spin–orbit_coupling_would_add_to_that_rise_meV": [-13, 0, -5], "charge_+1": {"direction": ["[1 -1 0]", null, "[1 0 1]"], "change_in_formation_energy_meV": [26, 0, -20], "the_same_at_the_conduction_band_meV": [2, 0, -67], "mean_distance_from_Ag_to_its_4_nearest_S_Å": [2.479, 2.483, 2.487], "mean_distance_from_Al_to_its_4_nearest_S_Å": [2.27, 2.272, 2.274]}, "charge_0": {"direction": ["[1 1 0]", null, "[1 0 -1]"], "change_in_formation_energy_meV": [11, 0, -18], "mean_distance_from_Ag_to_its_4_nearest_S_Å": [2.505, 2.508, 2.513], "mean_distance_from_Al_to_its_4_nearest_S_Å": [2.271, 2.273, 2.275]}, "(+1/0)_above_the_valence_band_eV": [0.228, 0.243, 0.245]}}, "run_times": ["HSE06 relaxation and search for lower states of the perfect supercell, in the DFT code (256 atoms): 50 s on one H200.", "HSE06 relaxation and search for lower states, in the DFT code, 2 runs (256 atoms): 69 to 86 s each on one H100.", "HSE06 relaxations and searches for lower states under strain of the perfect supercell, in the DFT code, 7 runs (256 atoms): 87 to 180 s each on one H200.", "HSE06 relaxations and searches for lower states under strain, in the DFT code, 2 runs (256 atoms): 422 to 552 s each on one H100.", "DD-r²SCAN relaxation and search for lower states of the perfect supercell, in the DFT code (256 atoms): 86 s on one H200.", "DD-r²SCAN relaxation and search for lower states, in the DFT code, 2 runs (256 atoms): 95 to 147 s each on one H100.", "r²SCAN relaxation and search for lower states of the perfect supercell, in the DFT code (256 atoms): 191 s on 32 vCPUs (AMD EPYC).", "r²SCAN relaxation and search for lower states, in the DFT code, 2 runs (256 atoms): 371 to 948 s each on 32 vCPUs (AMD EPYC 9755)."]}